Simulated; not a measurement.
{"formula": "Rb4K2In2O5", "space_group": "C2/m", "property": "Bader charges", "method": {"name": "r²SCAN, with Bader's analysis of the density", "program": "our DFT code", "known_error": "In our tests on over 100 crystals, our DFT code's and VASP's mean charges of an element differed by 0.01 e in the median, and by about 0.3 e at most, in perchlorates, where our DFT code's match a calculation with all the electrons."}, "notes": ["A Bader charge is not an oxidation state: in a salt it's usually smaller, and in an alloy it also counts how the atoms share the space.", "Our own script averages the atoms' charges, and gives any maximum of the density on a bond between two like atoms of a non-metal or metalloid to those atoms.", "The remaining notes are on the crystal's structure and ground state.", "The gap of an oxide of Zn, Cd, In or tetravalent Sn in r²SCAN is often half the real one."], "structure": {"cell": {"a": 7.082, "b": 12.656, "c": 6.394, "beta": 95.69}, "sites": [["Rb", "4g", 0, 0.2223, 0], ["Rb", "4i", 0.3762, 0, 0.2164], ["K", "4h", 0, 0.2499, 0.5], ["In", "4i", 0.1266, 0, 0.703], ["O", "2a", 0, 0, 0], ["O", "8j", 0.2058, 0.365, 0.2643]], "relaxed_in": "r²SCAN", "starting_structure": "a guess, made by putting other elements into another crystal's structure, and relaxing or resizing it with learned potentials"}, "values": {"mean_charges_e": {"Rb": 0.8, "K": 0.8, "In": 1.1, "O": -1.4}, "mean_basin_volumes_Å3": {"Rb": 26.5, "K": 20.3, "In": 21.5, "O": 19.1}}, "ground_state": {"method": "r²SCAN", "program": "our DFT code", "energy_above_hull_meV_per_atom": 8, "magnetic_order": "none"}, "run_times": {"this_property": ["Our DFT code, r²SCAN single point with Bader charges (13 atoms, 135 k-points): 60 s on 4 vCPUs (Intel Xeon)."]}}